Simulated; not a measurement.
{"formula": "KBaSbO4", "space_group": "I4mm", "property": "band gap", "method": {"name": "HSE06, without phonons or spin–orbit coupling, but for the values that name the coupling", "program": "dft", "known_error": "In our tests on 31 oxides and halides of Zn, Cd, Ga, In, Ge, Sn or Sb, HSE06's gap was nearly always narrower than the measured one, by 0.55 eV on average."}, "notes": ["The change that spin–orbit coupling makes to the gap is from HSE06 made self-consistent with it.", "Coordinates of k are in the reciprocal axes of the conventional cell."], "values": {"band_gap_eV": 3.82, "gap_type": "indirect", "valence_top_at": "zone-boundary point k = (0.5, 0.5, 0)", "conduction_bottom_at": "Γ", "least_direct_gap_eV": 4.35, "least_direct_gap_at": "Γ", "band_gap_with_spin_orbit_eV": 3.83, "least_direct_gap_with_spin_orbit_eV": 4.33}, "structure": {"cell": {"a": 4.058, "c": 13.243}, "sites": [["K", "2a", 0, 0, 0], ["Ba", "2a", 0, 0, 0.3024], ["Sb", "2a", 0, 0, 0.6442], ["O", "2a", 0, 0, 0.4995], ["O", "2a", 0, 0, 0.7931], ["O", "4b", 0, 0.5, 0.1535]], "relaxed_in": "r²SCAN", "starting_structure": "a guess, made by putting other elements into another crystal's structure, and relaxing or resizing it with learned potentials"}, "ground_state": {"method": "r²SCAN", "program": "dft", "energy_above_hull_meV_per_atom": 0, "band_gap_eV": 2.81, "band_gap_with_spin_orbit_eV": 2.81, "magnetic_order": "none"}, "run_times": {"this_property": ["HSE06 single point with band energies (7 atoms, 147 k-points, bands at 5 k-points): 20 s on 16 vCPUs (AMD EPYC).", "HSE06 single point (7 atoms, 32 k-points): 6 s on 16 vCPUs (Intel Xeon).", "HSE06+SOC single point (7 atoms, 32 k-points): 28 s on 16 vCPUs (Intel Xeon).", "Together these used 14 vCPU-minutes."]}}